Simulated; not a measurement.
{"series": "On the (111) face of a bixbyite oxide, BBr₃ converts the oxide: a metal atom leaves with Br ligands, and the rest of the reagent stays", "what_changes": "the compound", "about": "These values are gathered from the members' own records, and the series may have further members that aren't given here. A pair of members is compared in the methods that have both. The methods disagree on it if two put it in opposite orders, each by more than any stated margin, and it's otherwise too close to tell if one is within that margin. Signs are counted likewise. A percentage is null where the mean size is within the margin. Agreement between methods doesn't show that they're right.", "quantities": [{"quantity": "the energy of the conversion, in eV", "methods_and_checks": ["A model of a step in thermal atomic layer etching. Materials and reagents are varied systematically, so this pair needn't be a known or workable etch. Each value is the energy of its equation's right side less the left, so a large positive one is a very unfavourable step. What isn't in square brackets is a gas. Each gas is the one written molecule, though some would condense or form dimers, as those of Al and Ga do strongly. A conversion counts from the free reagent and the bare surface, so it includes the binding of all that stays. The merely adsorbed reagent may lie far lower, so a negative value doesn't show that the oxide is etched. Plane-wave PAW DFT, with no zero-point terms. Learned potentials proposed the structures, r²SCAN+rVV10 converged them, and any other method is a single point on those. RPBE has no dispersion term, so can put a state that dispersion binds, as it does a large adsorbed molecule, far too high. This sort of step hasn't been checked against measurements on surfaces. With two or more ligands on the atom, one search alone can miss a far lower form. "], "members": [{"member": "In₂O₃", "note": "[surface] + BBr₃ → [converted surface] + InBr₃.", "r²SCAN+rVV10": -0.88, "HSE06-D3(BJ)": -1.01, "rev-vdW-DF2": -1.03, "RPBE": -1.24}, {"member": "Y₂O₃", "note": "[surface] + BBr₃ → [converted surface] + YBr₃. In the converted surface, 2 of the surface's own O have changed site. That state's energy includes this, on which the methods can differ much.", "r²SCAN+rVV10": 0.33, "HSE06-D3(BJ)": 0.47, "rev-vdW-DF2": 0.45, "RPBE": 0.0, "ωB97M-V": 0.41}], "agreement": {"margin": 0.03, "all methods but RPBE": {"on_each_member's_sign": {"agree": 2, "disagree": 0}, "on_each_pair's_order": {"agree": 1, "disagree": 0}}, "all methods": {"on_each_member's_sign": {"agree": 1, "disagree": 0, "too_close_to_tell": 1}, "on_each_pair's_order": {"agree": 1, "disagree": 0}}, "HSE06-D3(BJ) against r²SCAN+rVV10": {"on_each_member's_sign": {"agree": 2, "disagree": 0}, "on_each_pair's_order": {"agree": 1, "disagree": 0}, "mean_difference": 0.005, "mean_absolute_difference_as_percent_of_the_mean_size": 22.3, "mean_absolute_difference_in_changes_between_members_as_percent_of_their_mean_size": 22.3}, "rev-vdW-DF2 against r²SCAN+rVV10": {"on_each_member's_sign": {"agree": 2, "disagree": 0}, "on_each_pair's_order": {"agree": 1, "disagree": 0}, "mean_difference": -0.015, "mean_absolute_difference_as_percent_of_the_mean_size": 22.3, "mean_absolute_difference_in_changes_between_members_as_percent_of_their_mean_size": 22.3}, "RPBE against r²SCAN+rVV10": {"on_each_member's_sign": {"agree": 1, "disagree": 0, "too_close_to_tell": 1}, "on_each_pair's_order": {"agree": 1, "disagree": 0}, "mean_difference": -0.345, "mean_absolute_difference_as_percent_of_the_mean_size": 57.0, "mean_absolute_difference_in_changes_between_members_as_percent_of_their_mean_size": 2.5}}}]}